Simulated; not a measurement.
{"subject": "Segregation of H to the Σ7 (321)[-111] symmetric tilt boundary of Ir (fcc)", "series": ["Guests at the Σ7 (321)[-111] symmetric tilt boundary of Ir (fcc), in which the guest changes", "H at the grain boundaries of Ir (fcc), in which the boundary changes", "H at the Σ7 (321)[-111] symmetric tilt boundary of fcc metals, in which the host changes"], "method": "Plane-wave PAW r²SCAN, at a cutoff of 570 eV, with no spin–orbit coupling, zero-point energy or entropy. The periodic cell has 144 sites and one guest for every 0.83 nm² of the boundary, 8.6 Å from its images. Its size is fixed, and its second boundary, whose atoms are held, is 12.6 Å away. The learned potential PET-MAD proposed forms at the boundary from 62 starts. r²SCAN relaxed 7 of those forms, mostly the likeliest to be lowest. The perfect crystal, in a cell of 108 sites, was searched likewise. The starts had the guest both on sites and in holes, and an atom that it replaces goes to the perfect crystal. A guest beside a vacancy wasn't tried, and a large one may lie lower there. Relaxations ran to 0.015 eV/Å, looser than the program's default, on 5 k-points with a Gaussian smearing of 0.25 eV. Each energy is a single point on 29 k-points, at a smearing of 0.15 eV, with a search for lower electronic states, extrapolated to no smearing. In those the program solves a few k-points and interpolates to the rest, which isn't its default, and the search's trials take a coarser mesh. The other cells' meshes are about as dense. The other methods are such single points on r²SCAN's lowest structures, scaled to their own volume of Ir: PBEsol (480 eV, lengths × 0.9959) and RPBE (480 eV, lengths × 1.011). Neighbours are an element's atoms up to 1.25 times as far as its nearest. A segregation energy is a form's energy less that of the guest's lowest form in the perfect crystal, so a negative one means that the boundary binds it. Whether the guest would dissolve or precipitate isn't tested.", "known_errors": "In our tests on 14 cases in metals, twice the area moved the lowest segregation energy by 0.04 eV on average (6% of the mean size, and at most 0.20 eV), and the change in the work of separation by 0.05 eV on average (5% of the mean size, and at most 0.39 eV). Harder searches on other potentials found a form over 0.05 eV lower, in the bulk or at the boundary, in none of 40 random cases, and on the faces in 1 of 40.", "lab_check": "This sort missed its lab check, of segregation energies in metals. Differences between guests' enthalpies in one metal were off by 0.43 eV, or 139% of their measured size. The median of three of our higher-energy boundaries stood for a polycrystal. Ours is the lowest site's energy at 0 K, while a measurement is made hot, and averages over many sites.", "clean_boundary": {"method": "r²SCAN", "crystal": "fcc", "sigma": 7, "disorientation_deg": 38.21, "energy_J_m2": 1.521, "excess_volume_A": 0.28, "work_of_separation_J_m2": 4.77, "roomiest_hole_radius_A": 2.17, "roomiest_hole_radius_in_the_bulk_A": 1.92, "repeat_in_coincidence_cells": 1, "found_by": "A search of 1,725 trials on interatomic potentials, ranked by the learned PET-MAD, varied the grains' slide, the boundary's number of atoms and its repeat, at the crystal's composition. r²SCAN relaxed the lowest candidates, and this is the lowest of those that ended soundly, or the simplest that ties with it."}, "in_the_perfect_crystal": [{"form": "interstitial", "r²SCAN": {"nearest_site_of_the_clean_cell_A": 1.92, "guest_to_neighbours_A": {"Ir": [1.96, 1.96, 1.97, 1.97, 1.97, 1.97]}, "guest_Voronoi_volume_A3": 7.6, "largest_move_of_the_host_A": 0.05, "guest_Bader_charge_e": -0.02}}, {"form": "interstitial", "r²SCAN": {"nearest_site_of_the_clean_cell_A": 1.66, "guest_to_neighbours_A": {"Ir": [1.77, 1.77, 1.77, 1.77]}, "guest_Voronoi_volume_A3": 8.7, "largest_move_of_the_host_A": 0.1, "guest_Bader_charge_e": -0.19, "above_the_lowest_eV": 0.16}}], "at_the_boundary": [{"form": "interstitial, on the plane", "such_places_per_nm2": 7.23, "r²SCAN": {"nearest_site_of_the_clean_cell_A": 1.65, "guest_to_neighbours_A": {"Ir": [1.72, 1.75]}, "guest_Voronoi_volume_A3": 10.2, "largest_move_of_the_host_A": 0.11, "guest_Bader_charge_e": -0.04, "segregation_energy_eV": -0.75}}, {"form": "interstitial, 0.7 Å from the plane", "such_places_per_nm2": 7.23, "r²SCAN": {"nearest_site_of_the_clean_cell_A": 1.72, "guest_to_neighbours_A": {"Ir": [1.79, 1.84, 1.95, 2.22]}, "guest_Voronoi_volume_A3": 9.8, "largest_move_of_the_host_A": 0.09, "guest_Bader_charge_e": -0.03, "segregation_energy_eV": -0.67}}, {"form": "interstitial, 1.2 Å from the plane", "such_places_per_nm2": 7.23, "r²SCAN": {"nearest_site_of_the_clean_cell_A": 1.71, "guest_to_neighbours_A": {"Ir": [1.76, 1.84, 1.89]}, "guest_Voronoi_volume_A3": 9.9, "largest_move_of_the_host_A": 0.06, "guest_Bader_charge_e": -0.08, "segregation_energy_eV": -0.65}}, {"form": "interstitial, 0.7 Å from the plane", "such_places_per_nm2": 7.23, "r²SCAN": {"nearest_site_of_the_clean_cell_A": 1.7, "guest_to_neighbours_A": {"Ir": [1.76, 1.83, 1.99]}, "guest_Voronoi_volume_A3": 10.0, "largest_move_of_the_host_A": 0.06, "guest_Bader_charge_e": -0.05, "segregation_energy_eV": -0.65}}, {"form": "interstitial, 0.4 Å from the plane", "such_places_per_nm2": 7.23, "r²SCAN": {"nearest_site_of_the_clean_cell_A": 1.8, "guest_to_neighbours_A": {"Ir": [1.81, 1.83, 2.02, 2.11]}, "guest_Voronoi_volume_A3": 9.8, "largest_move_of_the_host_A": 0.07, "guest_Bader_charge_e": -0.03, "segregation_energy_eV": -0.54}}, {"form": "interstitial, 1.9 Å from the plane", "such_places_per_nm2": 7.23, "r²SCAN": {"nearest_site_of_the_clean_cell_A": 1.7, "guest_to_neighbours_A": {"Ir": [1.77, 1.83, 1.86, 1.9]}, "guest_Voronoi_volume_A3": 8.9, "largest_move_of_the_host_A": 0.19, "guest_Bader_charge_e": -0.15, "segregation_energy_eV": -0.2}}], "lowest_form": {"segregation_energy_eV": {"r²SCAN": -0.75, "PBEsol": -0.71, "RPBE": -0.68}, "agreement": "The methods agree on the sign. In r²SCAN, PBEsol and RPBE the boundary binds the guest. They span 0.07 eV, or 9% of the largest."}, "cohesion": {"method": "The cell is parted at the weakest cut that was found for the clean boundary (others may be as weak) by 13 Å of vacuum, with a dipole correction, and relaxed. The change in the work of separation is the guest's energy on the faces less that in its lowest form at the boundary (Rice and Wang's measure), so a positive one strengthens it and a negative one embrittles it. This is ideal brittle parting, with no plasticity, and it matters only as far as the guest gathers there. r²SCAN relaxed 3 of the potential's forms on the faces. Places that would also send a loosely bound Ir atom of the face to the perfect crystal aren't counted.", "lab_check": "This sort passed its lab check, of the sign of a guest's effect on cohesion in metals. Most of those measurements are loose, and the size of the change is unchecked.", "with_the_guest_in_its_lowest_form_on_or_just_under_either_face": {"form": "added, 0.9 Å beyond the outermost plane of a face", "r²SCAN": {"guest_to_neighbours_A": {"Ir": [1.78, 1.81]}, "largest_move_of_the_host_A": 0.05, "guest_Bader_charge_e": -0.17, "change_in_work_function_eV": 0.04, "segregation_energy_eV": -1.91}, "change_in_work_of_separation_eV_per_guest": {"r²SCAN": -1.16, "PBEsol": -1.05, "RPBE": -1.05}, "at_this_coverage": {"r²SCAN": {"J_m2": -0.22, "percent_of_the_clean_work": -4.7}}, "agreement": "The methods agree on the sign. In r²SCAN, PBEsol and RPBE it lowers the work of separation of the boundary. They span 0.11 eV, or 9% of the largest."}, "with_the_guest_left_where_that_cut_finds_it": "the same form"}, "structure": {"about": "The lowest form at the boundary, relaxed in r²SCAN, in Å, from the guest outwards. The boundary is normal to z.", "cell": [[8.88, -4.153, 0.0], [2.22, 8.306, 0.0], [0.0, 0.0, 25.233]], "atoms": "H 0.00 0.00 0.00; Ir 0.35 -0.72 -1.53; Ir 1.37 0.62 0.89; Ir -2.02 0.59 -0.98; Ir -0.73 2.23 0.47; Ir 1.52 -1.96 0.47; Ir -0.79 0.44 2.42; Ir -1.85 -1.95 -0.62; Ir 0.35 1.93 -2.04; Ir -0.75 -2.24 1.88; Ir -2.98 -0.69 1.34; Ir 1.44 -1.06 2.92; Ir 2.61 2.22 -0.62; Ir 2.54 0.44 -2.56; Ir 0.21 -3.57 -0.97; Ir -1.90 -1.04 -3.06; Ir 2.57 -2.23 -2.03; Ir 3.69 -0.69 1.34; Ir 1.46 3.46 1.33; Ir -2.98 1.92 1.88; Ir 1.45 1.62 3.42; Ir 0.32 0.14 -4.09; Ir -1.88 3.47 -1.48; Ir -0.78 3.11 2.91; Ir -1.89 1.63 -3.55; Ir 0.32 -2.53 -3.56; Ir 3.69 1.92 1.88; Ir 1.44 -3.72 2.40; Ir -4.06 2.21 -0.62; Ir -0.78 -1.35 4.43; Ir 4.65 0.58 -0.97; Ir -4.13 0.44 -2.56; Ir -0.88 4.74 0.83; Ir -1.90 -3.72 -2.55; Ir -3.00 0.14 3.93; Ir 2.55 3.12 -3.06; Ir -4.10 -2.23 -2.04; Ir 3.56 -3.58 0.83; Ir -2.99 -2.53 3.41; Ir -0.79 1.33 4.98; Ir 3.66 0.14 3.93; Ir 0.32 2.81 -4.59; Ir 2.54 -1.34 -4.59; Ir -5.16 -1.94 0.46; Ir 3.67 -2.53 3.41; Ir 2.57 -4.83 -1.48; Ir 1.43 -0.15 5.48; Ir -0.78 -4.02 3.93; Ir 2.53 1.33 -5.13; Ir 1.43 -2.83 4.98; Ir -1.90 -0.14 -5.63; Ir -3.00 4.59 2.40; Ir -4.11 3.12 -3.05; Ir -3.00 2.81 4.43; Ir -5.21 -1.04 2.91; Ir -1.90 -2.82 -5.13; Ir 4.77 1.63 -3.55; Ir -1.90 4.29 -4.08; Ir 2.54 -4.01 -4.08; Ir -4.12 -1.34 -4.59; Ir 0.33 -1.63 -6.12; Ir 3.66 2.80 4.43; Ir 1.45 2.52 5.97; Ir -4.13 1.33 -5.12; Ir 0.31 1.02 -6.67; Ir -0.79 4.01 5.48; Ir -2.99 -1.64 5.96; Ir -1.89 2.52 -6.12; Ir -0.78 -0.47 7.00; Ir 0.32 -4.30 -5.64; Ir 3.67 -1.64 5.96; Ir -3.01 1.02 6.51; Ir -0.79 -3.13 6.51; Ir 4.76 -0.14 -5.63; Ir 3.65 1.02 6.51; Ir 2.54 -0.46 -7.15; Ir 2.53 -3.13 -6.66; Ir -0.78 2.21 7.50; Ir 3.65 -4.30 5.48; Ir 1.44 -1.95 7.50; Ir -3.01 5.48 4.97; Ir 0.32 3.69 -7.15; Ir -1.89 -1.94 -7.65; Ir 1.43 0.73 8.04; Ir -4.12 -0.46 -7.15; Ir 2.55 2.21 -7.66; Ir -1.90 0.73 -8.19; Ir -3.00 3.69 7.00; Ir 1.44 -4.62 7.00; Ir -1.91 5.18 -6.66; Ir 0.32 -0.75 -8.70; Ir 2.55 -5.79 -6.11; Ir 0.32 -3.42 -8.19; Ir -4.11 2.21 -7.65; Ir -3.00 -0.75 8.55; Ir 1.44 3.40 8.55; Ir 3.66 -0.75 8.55; Ir -5.22 -1.95 7.50; Ir -0.79 -2.24 9.07; Ir 0.31 1.91 -9.22; Ir -0.79 4.88 8.04; Ir 3.65 -3.42 8.04; Ir 4.76 0.73 -8.19; Ir -1.90 3.41 -8.70; Ir -0.79 0.43 9.57; Ir -3.01 1.91 9.07; Ir 2.53 -2.24 -9.22; Ir 3.65 1.91 9.07; Ir 2.53 0.43 -9.72; Ir 1.44 -1.05 10.07; Ir 2.54 -4.90 -8.70; Ir -4.13 -2.24 -9.22; Ir 1.43 -3.73 9.57; Ir -1.89 -1.05 -10.22; Ir -4.13 0.43 -9.72; Ir -0.78 3.11 10.07; Ir -1.91 -3.73 -9.72; Ir 1.40 1.62 10.58; Ir 2.55 3.11 -10.22; Ir -1.93 1.62 -10.73; Ir -3.01 4.58 9.57; Ir 0.29 -2.53 -10.73; Ir 0.30 0.07 -11.29; Ir -3.04 -2.53 10.58; Ir -5.22 -1.05 10.07; Ir -4.12 3.11 -10.22; Ir 3.62 -2.53 10.58; Ir -3.03 0.07 11.14; Ir 3.63 0.07 11.14; Ir -0.67 -1.18 11.65; Ir 4.73 1.62 -10.73; Ir -0.81 -4.08 11.14; Ir -0.85 1.33 12.01; Ir 2.66 -1.18 -11.80; Ir 0.43 2.97 -11.80; Ir -1.92 4.22 -11.29; Ir 2.52 -4.08 -11.29; Ir -2.90 2.97 11.65; Ir 1.37 -2.82 12.01; Ir 2.48 1.33 -12.16; Ir -4.01 -1.18 -11.80; Ir -1.96 -2.82 -12.16; Ir 1.55 -5.34 11.65; Ir -4.18 1.33 -12.16; Ir -3.07 5.48 12.01"}, "run_times": ["relaxations with the learned potential PET-MAD, which propose the guest's sites, 3 runs (108 to 144 atoms): 157 to 492 s each on 16 vCPUs (AMD EPYC).", "r²SCAN relaxation, 4 runs (108 to 109 atoms): 135 to 342 s each on 8 vCPUs (AMD EPYC).", "r²SCAN single point, with a search for lower electronic states, in the DFT code, 2 runs (108 to 144 atoms): 302 to 1,833 s each on 16 vCPUs (AMD EPYC).", "r²SCAN single point, with a search for lower electronic states, in the DFT code, 2 runs (109 atoms): 42 to 46 s each on one H100.", "PBEsol stresses of the perfect crystal, for its lattice, in the DFT code (1 atoms): 5 s on 16 vCPUs (AMD EPYC).", "PBEsol single point, with a search for lower electronic states, in the DFT code, 6 runs (108 to 145 atoms): 21 to 44 s each on one H200.", "RPBE stresses of the perfect crystal, for its lattice, in the DFT code (1 atoms): 5 s on 16 vCPUs (AMD EPYC).", "RPBE single point, with a search for lower electronic states, in the DFT code (109 atoms): 26 s on one H100.", "RPBE single point, with a search for lower electronic states, in the DFT code, 5 runs (108 to 145 atoms): 22 to 52 s each on one H200.", "r²SCAN relaxation, 11 runs (143 to 145 atoms): 478 to 855 s each on 16 vCPUs (AMD EPYC, Intel Xeon).", "r²SCAN single point, with a search for lower electronic states, in the DFT code, 8 runs (144 to 145 atoms): 53 to 112 s each on one H200.", "r²SCAN relaxation (144 atoms): 23 s on one H200.", "r²SCAN relaxation, 3 runs (144 to 145 atoms): 21 to 36 s each on one H100."]}